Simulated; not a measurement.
{"formula": "V6Zn", "space_group": "R-3", "property": "altermagnetism and spin splitting", "method": {"name": "r²SCAN", "program": "dft", "known_error": "Its classing of a given order agreed with a second analysis for all 137 antiferromagnets in our tests, so it is as sure as the calculated order and structure."}, "caution": "The crystal's structure or ground state is in some doubt; see the notes after the results.", "structure": {"cell": {"a": 11.458, "c": 2.492}, "sites": [["V", "18f", 0.0493, 0.2431, 0.6479], ["Zn", "3a", 0, 0, 0]], "relaxed_in": "r²SCAN", "starting_structure": "a guess, made by putting other elements into another crystal's structure, and relaxing or resizing it with learned potentials"}, "values": {"is_altermagnet": false, "largest_spin_moment_within_a_sphere_μB": 0.65}, "ground_state": {"method": "r²SCAN", "program": "dft", "energy_above_hull_meV_per_atom": 6, "magnetic_order": "antiferromagnetic"}, "notes_on_the_results": {"notes": ["In the calculated order, spins are opposed in all of the V–V pairs at 2.49 Å and in all at 2.57 Å. The real crystal's pattern can be another.", "It isn't an altermagnet, since a translation takes one spin's atoms to the other's, which makes the two spins' bands the same at every k-point. None of the orders that were searched is one.", "The remaining notes are on the crystal's structure and ground state.", "DFT often gives a metal weak moments that the real one lacks, so this one's may not be real."]}}